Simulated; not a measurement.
{"formula": "Ga2GeAt6", "space_group": "R3", "property": "relaxed structure and formation energy", "method": {"name": "r²SCAN+rVV10", "program": "our DFT code", "known_error": "On layered crystals in our tests, it missed measured formation enthalpies by 0.08 eV per atom and volumes by 1.9% on average."}, "notes": ["The values with spin–orbit coupling rest on a further run, with no atom moved. All the others leave it out. In our tests on six compounds, our DFT code and VASP differed by 0.01 eV per atom on average in the coupling's effect on the formation energy.", "The hull is built from a list of measured and predicted phases of these elements, in the same method. Most of those were relaxed by a learned potential and then loosely by DFT, which in a few left the potential's cell as it was.", "A label such as Ga1 counts that element's sites, in the structure's order.", "Our list of phases has no other structure of this formula, so none was compared.", "Nearly all the compounds of At from which the hull is built are copies of like elements' compounds, so a missing competing phase is likelier than usual.", "Spin–orbit coupling, left out unless a result names it, is strong in At. In our r²SCAN tests it raised four astatides' formation energies by 0.2 eV per At atom, lowered KAtF₄'s by as much, and narrowed the astatides' gaps by up to 0.9 eV.", "Astatine has no stable isotope, so this crystal is radioactive.", "The gap in r²SCAN+rVV10 is typically 20 to 30% too narrow, by our tests.", "With spin–orbit coupling a gap in r²SCAN+rVV10 is usually too narrow, so it needn't be nearer the real one than the gap without."], "structure": {"cell": {"a": 7.437, "c": 22.8}, "sites": [["Ga", "3a", 0, 0, 0], ["Ga", "3a", 0, 0, 0.1041], ["Ge", "3a", 0, 0, 0.384], ["At", "9b", 0.0095, 0.3495, 0.962], ["At", "9b", 0.0078, 0.657, 0.1403]], "relaxed_in": "r²SCAN+rVV10", "before_relaxation": {"source": "a guess, made by putting other elements into a known structure and scaling its cell", "space_group": "R3", "cell": {"a": 7.305, "c": 24.502}, "sites": [["Ga", "3a", 0, 0, 0], ["Ga", "3a", 0, 0, 0.0996], ["Ge", "3a", 0, 0, 0.3831], ["At", "9b", 0.0457, 0.3341, 0.9633], ["At", "9b", 0.0475, 0.7126, 0.1364]]}}, "values": {"formation_energy_eV_per_atom": -0.281, "energy_above_hull_meV_per_atom": 32, "band_gap_eV": 1.57, "gap_is_direct": true, "least_direct_gap_eV": 1.57, "density_g_per_cm3": 6.71, "volume_Å3_per_atom": 40.45, "magnetic_order": "none", "formation_energy_with_spin_orbit_eV_per_atom": -0.199, "band_gap_with_spin_orbit_eV": 1.08, "least_direct_gap_with_spin_orbit_eV": 1.08, "dimensions_of_bonding": 2, "is_polar": true, "nearest_neighbours_Å": {"Ga–Ga": 2.37, "Ga–At": 2.71, "Ge–At": 3.13}, "neighbours": {"Ga1": "1 Ga at 2.37 Å and 3 At at 2.71 Å [GaAt₃, with angles of 110°]", "Ga2": "1 Ga at 2.37 Å and 3 At at 2.71 Å [GaAt₃, with angles of 111°]", "Ge": "6 At (3 at 3.13 and 3 at 3.14 Å) [GeAt₆ octahedron, angles 82 to 99°]", "At1": "1 Ga at 2.71 Å and 1 Ge at 3.13 Å (Ga–At–Ge 99°)", "At2": "1 Ga at 2.71 Å and 1 Ge at 3.14 Å (Ga–At–Ge 99°)"}, "lowest_mixture_of_other_formulas": [{"formula": "GaAt3", "space_group": "P2_1/c", "share_of_atoms": 0.889, "formation_energy_eV_per_atom": -0.352, "structure_is_by_analogy": true}, {"formula": "Ge", "share_of_atoms": 0.111}], "energy_above_that_mixture_meV_per_atom": 32}, "notes_on_the_results": {"notes": ["DFT reaches this structure both by itself and after a learned potential has taken the relaxation's first steps. No distortion of lower symmetry was looked for, except any that an order of spins or orbitals brings, so the crystal may be unstable against one.", "The strongest bonds, judged by their lengths, form layers, and the shortest contact between those is At–At at 4.28 Å.", "The formation energy is relative to α-Ga, diamond Ge and solid At₂ (a calculated form, as the solid has never been made).", "No moments survive from a start with parallel spins.", "The band gap is direct, at the zone-boundary point k = (0, 0, 1.5). Here k is in the reciprocal axes of the conventional cell."]}, "run_times": {"relaxation_and_ground_state": ["The learned potential PET-MAD, first guess at the structure, which DFT may not use (9 atoms): 9 s on 4 vCPUs (AMD EPYC).", "Our DFT code, r²SCAN+rVV10 single point, 3 runs (9 atoms, 25 k-points): from 57 s to 2.4 min (spin-polarised) on 4 vCPUs (Intel Xeon), summing to 5.6 min.", "Our DFT code, r²SCAN+rVV10 relaxation, 3 runs (9 atoms, 25 k-points): from 7.0 min (11 steps) to 18 min (26 steps) on 4 vCPUs (Intel Xeon), summing to 34 min.", "Our DFT code, r²SCAN+rVV10 relaxation (9 atoms, 100 k-points, 2 steps): 37 s on 16 vCPUs (Intel Xeon).", "Our DFT code, r²SCAN+rVV10 single point with band energies (9 atoms, 25 k-points, bands at 50 k-points): 20 s on 16 vCPUs (Intel Xeon).", "Our DFT code, r²SCAN+rVV10 single point with band energies, 2 runs (9 atoms, 25 k-points): 85 s (bands at 15 k-points) and 89 s (bands at 19 k-points) on 4 vCPUs (Intel Xeon).", "Our DFT code, r²SCAN+rVV10+SOC single point with band energies, 2 runs (9 atoms, 25 k-points): 1.8 min (bands at 10 k-points) and 11 min (with a search for the band edges over many further k-points) on 16 vCPUs (Intel Xeon).", "Together these used 6.4 vCPU-hours."]}}